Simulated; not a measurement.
{"title": "A radical breaks one of a surface atom's bonds (the etchant: H; the surface: α-cristobalite SiO₂(101) with 4.9 single silanols per nm²; the site: 1; the bond: to *NH (a back bond); the atom's end groups: F; the atom's bonds to the solid: 3; the atom that the radical attacks: its neighbour; the atom's replaced neighbours: 1 NH)", "sort": "a radical breaks one of a surface atom's bonds", "series": [{"series": "A radical breaks one of a surface atom's bonds (the etchant: H; the surface: α-cristobalite SiO₂(101) with 4.9 single silanols per nm²; the site: 1; the atom's end groups: F; the atom's bonds to the solid: 3; the atom that the radical attacks: its neighbour; the atom's replaced neighbours: 1 NH; the kind of bond: one to the solid)", "what_changes": "the bond", "here": "to *NH (a back bond)"}, {"series": "A radical breaks one of a surface atom's bonds (the etchant: H; the surface: α-cristobalite SiO₂(101) with 4.9 single silanols per nm²; the site: 1; the bond: to *NH (a back bond); the atom's end groups: F; the atom's bonds to the solid: 3; the atom's replaced neighbours: 1 NH)", "what_changes": "the atom that the radical attacks", "here": "its neighbour"}, {"series": "A radical breaks one of a surface atom's bonds (the etchant: H; the surface: α-cristobalite SiO₂(101) with 4.9 single silanols per nm²; the site: 1; the atom's end groups: F; the atom's bonds to the solid: 3; the atom that the radical attacks: its neighbour; the kind of bond: one to the solid)", "what_changes": "the atom's replaced neighbours, and where an atom has unlike bonds the one that breaks", "here": "1 NH, bond to *NH (a back bond)"}], "method": "The structures were to be converged with r²SCAN+rVV10 on a slab, in the DFT code, after any search for them with a learned potential.", "no_result": "The search hadn't ended after 540 DFT calculations. Nor did the potential find a product that holds together.", "run_times": ["relaxations with the learned potential PET-MAD and D3(BJ) (112 atoms): 49 s on 8 vCPUs (AMD EPYC).", "r²SCAN+rVV10 relaxation, with the learned potential PET-MAD choosing the steps, 3 runs (112 to 113 atoms): 40 to 1,041 s each on 16 vCPUs (AMD EPYC, Intel Xeon).", "r²SCAN+rVV10 single point, with a search for lower electronic states, 3 runs (112 to 113 atoms): 52 to 145 s each on 16 vCPUs (AMD EPYC, Intel Xeon 6975P-C).", "search for the step's paths with the learned potential PET-MAD and D3(BJ) (113 atoms): 2,772 s on 16 vCPUs (Intel Xeon).", "starts for a second search with the learned potential PET-MAD and D3(BJ) (113 atoms): 269 s on 8 vCPUs (Intel Xeon).", "searches for saddles and their ends with a learned potential, and not DFT (113 atoms): 189 s on one shared H100.", "single points on a second search's paths with the learned potential PET-MAD and D3(BJ) (113 atoms): 78 s on 4 vCPUs (Intel Xeon).", "r²SCAN+rVV10 relaxation of a molecule in the DFT code, with the learned potential PET-MAD choosing the steps (1 atoms): 28 s on 8 vCPUs (AMD EPYC).", "r²SCAN+rVV10 single point of a molecule in the DFT code, with a search for lower electronic states (1 atoms): 33 s on 8 vCPUs (AMD EPYC).", "r²SCAN+rVV10 search for saddles and their ends in the DFT code, with the learned potential PET-MAD choosing the steps (113 atoms): 11,065 s on 16 vCPUs (AMD EPYC).", "search for the lowest product with the learned potential PET-MAD and D3(BJ) (113 atoms): 254 s on 16 vCPUs (AMD EPYC).", "search for open lines to the bond with the learned potential PET-MAD and D3(BJ) (113 atoms): 309 s on 16 vCPUs (AMD EPYC).", "r²SCAN+rVV10 search for a direct attack in the DFT code, with the learned potential PET-MAD choosing the steps, 5 runs (113 atoms): 545 to 5,995 s each on 16 vCPUs (AMD EPYC, Intel Xeon)."]}